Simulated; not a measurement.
{"material": "Fm-3m KCl(110) on I-42d CuGaTe₂(110)", "family": "junctions of semiconductors and insulators", "design": {"substrate": "CuGaTe2", "film": "KCl", "fit": 1}, "method": "One abrupt interface between two stoichiometric slabs in vacuum, at 0 K, with the film strained to the substrate. Indices are on the axes of each space group's standard setting. Each crystal was relaxed beforehand in r²SCAN+rVV10 in VASP. The learned potential PET-MAD ranked its faces and endings, and with D3 chose the arrangement, and but for magnetic metals and some other magnets set the film's thinning and inner displacements and each slab's far face, which DFT holds as they are. r²SCAN+rVV10 in our DFT code (PAW, 480 eV, dipole correction) relaxed up to 6 Å on each side of the interface, and the same atoms of each slab alone, for up to three pairs of endings. The values are those of the pair with the highest work of separation less the cost of its two cuts, which is the potential's less what the bare slabs gain in DFT. Band edges are those of the unstrained bulk crystals in HSE06, plus any spin–orbit shift from r²SCAN in VASP, lined up by the atoms' potentials in each slab's middle, and followed to the interface along any field there.", "check_against_measurements": {"summary": "The valence offsets were compared with published measurements on 103 pairs, whatever face was measured, and the conduction offsets on 40, many of them derived from measured gaps. They were 0.91 and 0.93 eV off (root mean square). Half of the valence offsets were within 0.38 eV, but 19 missed by over 1 eV, and the worst by 3.9 eV. Sorted afterwards, those with a face that is said to be made neutral by a partly filled plane, or with a warning of a field, did no better than predicting no change, and those with a gap of over 6 eV were about 1.2 eV off. The work and the dipole are unchecked. About a fifth of the library was added after this comparison: most of its magnets, ordered alloys and semimetals, every crystal of over 24 atoms, and those with Pr, Nd or a noble gas.", "properties": {"valence offset": {"bar": "missed, with a mean error in a change of 0.92 eV, against a bar of 0.35 and 1.76 for predicting no change", "least_change_taken_as_resolved": "0.95 eV"}, "conduction offset": {"bar": "missed, with a mean error in a change of 0.70 eV, against a bar of 0.35 and 1.42 for predicting no change", "least_change_taken_as_resolved": "0.95 eV"}}}, "known_limit": "Our DFT code often warns that a k-mesh, which is shifted off Γ, lacks the crystal's symmetry. For 107 bulk crystals with that warning, the HSE06 gaps were within 0.1 eV of VASP's. Its effect on the slabs is untested.", "warnings": ["Nothing tests how far the two crystals would react in time, or whether this interface could be grown. Other faces, endings or oxygen contents can give very different values."], "substrate": {"formula": "CuGaTe2", "space_group": "I-42d", "lattice_lengths_A": [6.003, 6.003, 11.971], "face": "(110)", "cells_in_the_ending": 1, "outer_planes_before_relaxing": "CuGaTe₂, CuGaTe₂ at 2.2 Å", "on_the_relaxed_bare_face": "each element's outermost atom lies at a depth of 0.0 Å for Te, 0.9 Å for Ga and 0.9 Å for Cu", "hse06_gap_eV": 1.2, "r2scan_rvv10_gap_without_spin_orbit_coupling_eV": 0.78, "spin_orbit_coupling_included": true, "bare_ionisation_energy_eV": 4.98, "bare_electron_affinity_eV": 3.78}, "film": {"formula": "KCl", "space_group": "Fm-3m", "lattice_lengths_A": [6.24, 6.24, 6.24], "face": "(110)", "cells_in_the_ending": 1, "outer_planes_before_relaxing": "KCl, KCl at 2.2 Å", "on_the_relaxed_bare_face": "each element's outermost atom lies at a depth of 0.0 Å for Cl and 0.1 Å for K", "note": "The lattice lengths are the unstrained crystal's, and the bare levels the strained film's.", "hse06_gap_eV": 6.59, "r2scan_rvv10_gap_without_spin_orbit_coupling_eV": 5.81, "spin_orbit_coupling_included": false, "bare_ionisation_energy_eV": 7.17, "bare_electron_affinity_eV": 0.57}, "fit": "2 cells of KCl(110) on 1 of CuGaTe₂(110), with [1-12] along [1-11], in 50.8 Å² and 80 atoms; the film is strained by −3.8% and −4.1% in the plane and +3.2% along its normal", "values": {"valence_offset_eV": -4.19, "conduction_offset_eV": 1.2, "work_of_separation_J_per_m2": 0.43, "shortest_distance_across_A": 2.48, "interface_dipole_eV": -2.01, "alignment": "straddling (type I), with the lower conduction edge in CuGaTe₂ and the higher valence edge in CuGaTe₂"}, "standard_errors": {}, "definitions": {"valence_offset_eV": "The film's valence edge less the substrate's.", "conduction_offset_eV": "The film's conduction edge less the substrate's.", "work_of_separation_J_per_m2": "The energy to part the interface into two relaxed slabs, with the film still strained.", "shortest_distance_across_A": "The shortest distance between an atom of the substrate and one of the film.", "interface_dipole_eV": "How far joining raises the film's levels against the substrate's, from where a common vacuum level puts them."}, "search": ["the learned potential PET-MAD, with D3's dispersion, relaxed 32 placings, and has a work of separation of 0.47 J/m² for this one", "CuGaTe₂ ends, before relaxing and in one cell of its face, in CuGaTe₂, CuGaTe₂ at 2.2 Å", "KCl ends, before relaxing and in one cell of its face, in KCl, KCl at 2.2 Å"], "other_endings": [], "bonding": "shortest distance across 2.48 Å (Cl–Ga, the film's atom first); contacts within 1.17 times their covalent radii and 0.7 Å of both atoms' shortest: Cl–Ga 2.0 per nm² at 2.48 Å, Cl–Cu 2.0 per nm² at 2.57 Å, K–Te 7.9 per nm² at 3.37–3.47 Å", "structure": {"cell_A": [[7.338, 0.0, 0.0], [-2.427, 6.925, 0.0], [0.0, 0.0, 56.0]], "symbols": "Te Cu Ga Te Te Cu Ga Te Te Cu Ga Te Te Cu Ga Te Te Cu Ga Te Te Cu Ga Te Te Cu Ga Te Te Cu Ga Te Te Cu Ga Te Te Cu Ga Te Te Cu Ga Te K Cl K Cl K Cl K Cl K Cl K Cl K Cl K Cl K Cl K Cl K Cl K Cl K Cl K Cl K Cl K Cl K Cl K Cl", "substrate_atoms": 44, "positions_from_the_learned_potential_A": [[-0.09, 2.7, 7.22], [2.1, 3.82, 7.91], [6.86, 0.21, 7.89], [2.34, 6.11, 6.94], [3.66, 2.52, 9.39], [1.43, 6.84, 9.24], [6.1, 3.53, 9.42], [-1.1, 6.15, 9.48], [2.49, 6.08, 11.47], [-0.0, 0.01, 11.53], [2.46, 3.44, 11.53], [-0.03, 2.58, 11.58], [-1.23, 6.02, 13.61], [-1.21, 3.46, 13.66], [3.67, -0.0, 13.66], [3.7, 2.64, 13.71], [0.04, 2.64, 15.73], [2.46, 3.46, 15.78], [0.0, 0.0, 15.78], [2.43, 6.02, 15.83], [3.65, 2.56, 17.85], [3.67, -0.0, 17.9], [-1.21, 3.46, 17.9], [-1.18, 6.1, 17.95], [2.49, 6.1, 19.98], [0.0, 0.0, 20.02], [2.46, 3.46, 20.02], [-0.02, 2.56, 20.07], [-1.23, 6.02, 22.1], [-1.21, 3.46, 22.15], [3.67, -0.0, 22.15], [3.7, 2.64, 22.2], [0.05, 2.63, 24.19], [2.48, 3.45, 24.3], [-2.42, 6.92, 24.29], [2.44, 6.01, 24.3], [3.69, 2.51, 26.36], [1.25, 6.88, 26.37], [-1.21, 3.48, 26.34], [-1.18, 6.1, 26.47], [2.4, 6.18, 28.51], [4.84, 6.92, 28.5], [2.4, 3.64, 28.34], [-0.0, 2.58, 28.47], [5.44, 1.35, 49.0], [-1.87, 6.55, 49.06], [4.24, 4.82, 46.83], [1.79, 6.54, 46.82], [5.44, 1.35, 44.53], [-1.88, 6.55, 44.53], [4.23, 4.81, 42.25], [1.79, 6.55, 42.25], [5.44, 1.35, 39.98], [-1.88, 6.55, 39.98], [4.23, 4.81, 37.7], [1.79, 6.55, 37.7], [5.45, 1.35, 35.5], [-1.88, 6.54, 35.36], [4.24, 4.82, 33.08], [1.8, 6.54, 33.24], [5.49, 1.31, 31.08], [-1.82, 6.54, 30.81], [0.56, 4.81, 49.0], [3.01, 3.09, 49.06], [1.78, 1.36, 46.83], [-0.66, 3.08, 46.82], [0.56, 4.81, 44.53], [3.0, 3.08, 44.53], [1.77, 1.35, 42.25], [-0.67, 3.08, 42.25], [0.56, 4.81, 39.98], [3.0, 3.08, 39.98], [1.77, 1.35, 37.7], [-0.67, 3.08, 37.7], [0.56, 4.81, 35.5], [3.01, 3.09, 35.35], [1.78, 1.34, 33.1], [-0.66, 3.08, 33.23], [0.54, 4.84, 31.05], [3.06, 3.0, 30.61]], "relaxed_positions_A": [[-0.09, 2.7, 7.22], [2.1, 3.82, 7.91], [6.86, 0.21, 7.89], [2.34, 6.11, 6.94], [3.66, 2.52, 9.39], [1.43, 6.84, 9.24], [6.1, 3.53, 9.42], [-1.1, 6.15, 9.48], [2.49, 6.08, 11.47], [0.0, 0.01, 11.53], [2.46, 3.44, 11.53], [-0.03, 2.58, 11.58], [-1.23, 6.02, 13.61], [-1.21, 3.46, 13.66], [3.67, 0.0, 13.66], [3.7, 2.64, 13.71], [0.04, 2.64, 15.73], [2.46, 3.46, 15.78], [0.0, 0.0, 15.78], [2.43, 6.02, 15.83], [3.65, 2.56, 17.85], [3.67, 0.0, 17.9], [-1.21, 3.46, 17.9], [-1.18, 6.1, 17.95], [2.49, 6.1, 19.98], [0.0, 0.0, 20.02], [2.46, 3.46, 20.02], [-0.02, 2.56, 20.07], [-1.23, 6.02, 22.1], [-1.21, 3.46, 22.15], [3.67, 0.0, 22.15], [3.7, 2.64, 22.2], [0.04, 2.63, 24.2], [2.47, 3.45, 24.28], [-2.42, 6.91, 24.29], [2.44, 6.01, 24.3], [3.68, 2.52, 26.34], [1.26, 6.88, 26.36], [-1.2, 3.47, 26.34], [-1.16, 6.09, 26.46], [2.38, 6.18, 28.52], [4.79, 6.94, 28.4], [2.41, 3.64, 28.32], [0.0, 2.58, 28.48], [5.44, 1.35, 49.03], [-1.87, 6.55, 49.08], [4.23, 4.82, 46.85], [1.79, 6.54, 46.84], [5.44, 1.36, 44.55], [-1.88, 6.55, 44.55], [4.23, 4.82, 42.27], [1.79, 6.55, 42.27], [5.44, 1.36, 40.0], [-1.88, 6.55, 40.0], [4.23, 4.82, 37.72], [1.79, 6.55, 37.72], [5.44, 1.36, 35.49], [-1.89, 6.55, 35.41], [4.22, 4.82, 33.06], [1.78, 6.55, 33.27], [5.46, 1.34, 31.07], [-1.86, 6.56, 30.85], [0.56, 4.81, 49.03], [3.01, 3.09, 49.08], [1.78, 1.36, 46.85], [-0.67, 3.08, 46.84], [0.56, 4.82, 44.55], [3.0, 3.09, 44.55], [1.77, 1.36, 42.27], [-0.67, 3.09, 42.27], [0.56, 4.82, 40.0], [3.0, 3.09, 40.0], [1.77, 1.36, 37.72], [-0.67, 3.09, 37.72], [0.56, 4.82, 35.49], [3.0, 3.09, 35.39], [1.77, 1.36, 33.09], [-0.67, 3.09, 33.26], [0.5, 4.86, 31.05], [3.03, 3.02, 30.64]], "largest_force_eV_per_A": 0.019}, "run_times": ["structure search with the learned potential PET-MAD and D3 (80 atoms): 136 s on 16 vCPUs (AMD EPYC).", "r²SCAN+rVV10 potentials and edges of a bulk crystal in our DFT code, 2 runs (2 to 8 atoms): 8 s each on 16 vCPUs (AMD EPYC).", "HSE06 band edges of a bulk crystal in our DFT code, 2 runs (2 to 8 atoms): 7 to 24 s each on 16 vCPUs (AMD EPYC, Intel Xeon).", "r²SCAN+rVV10 relaxation of a slab in our DFT code, 3 runs (36 to 80 atoms): 20 to 123 s each on 16 vCPUs (AMD EPYC, Intel Xeon).", "r²SCAN+rVV10 single point of a slab in our DFT code, 3 runs (36 to 80 atoms): 25 to 106 s each on 16 vCPUs (AMD EPYC, Intel Xeon)."]}